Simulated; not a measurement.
{"series": "Reactions of WH2Cp2 in the gas: insertion at W–H", "what_changes": "the other molecule", "about": "These values are gathered from the members' own records, and the series may have further members that aren't given here. A pair of members is compared in the methods that have both. The methods disagree on it if two put it in opposite orders, each by more than any stated margin, and it's otherwise too close to tell if one is within that margin. Signs are counted likewise. A percentage is null where the mean size is within the margin. Agreement between methods doesn't show that they're right.", "quantities": [{"quantity": "the reaction's enthalpy at 298 K, in kJ/mol", "methods_and_checks": ["Single points in def2-TZVPD in PySCF, on ωB97X-D3(BJ) structures (or in a few cases ωB97X-V's) that the learned potential OrbMol-v2 proposed, with harmonic thermal terms. Each is one reaction of free molecules in the gas, which was listed by rule, and the pair may react faster in another way. Against measurements on small molecules, ωB97M-V missed three of our five marks. Its reaction enthalpies are off by 7 kJ/mol on average (8%) in 27 cases with no transition metal, which passed, and by 20 (24%) in 14 with one, which missed. Its 16 rates of abstraction are off threefold on average, which passed. Its 12 other rates are off twentyfold, and their changes between like cases by 106%, which missed. The worst are its only two of transition metals: Ti(NMe2)4 with NH3 is ten million times too slow, for no known reason, and Fe(CO)4 with H2, which changes spin, 20,000 times too fast. Its 20 activation energies are off by 7 kJ/mol (42%), which missed. In that order CCSD(T), which lacks that Ti case, is off by 6%, 16%, elevenfold, eightfold and 21%. Four more cases have no calculated rate. Nearly all the rates are of silanes and germanes, and none is of Mo, W, Ru, Rh or Ir, nor of an exchange between centres, a silylation, an addition to an oxo or a transfer of O."], "members": [{"member": "WH2Cp2 + GeH2 → WH(GeH3)Cp2 (Cp is cyclopentadienyl, C5H5)", "note": "Its own record has doubts.", "ωB97M-V": -197.4, "PW6B95-D3(BJ)": -203.3, "PBE0-D3(BJ)": -214.8, "r²SCAN-D4": -212.5}, {"member": "WH2Cp2 + SiCl2 → WH(SiHCl2)Cp2 (Cp is cyclopentadienyl, C5H5)", "note": "Its own record has doubts.", "ωB97M-V": -205.6, "PW6B95-D3(BJ)": -214.5, "PBE0-D3(BJ)": -223.4, "r²SCAN-D4": -214.3}, {"member": "WH2Cp2 + SiF2 → WH(SiHF2)Cp2 (Cp is cyclopentadienyl, C5H5)", "note": "Its own record has doubts.", "ωB97M-V": -181.9, "PW6B95-D3(BJ)": -196.3, "PBE0-D3(BJ)": -203.2, "r²SCAN-D4": -202.5}, {"member": "WH2Cp2 + SiH2 → WH(SiH3)Cp2 (Cp is cyclopentadienyl, C5H5)", "note": "Its own record has doubts.", "ωB97M-V": -256.4, "PW6B95-D3(BJ)": -270.2, "PBE0-D3(BJ)": -278.0, "r²SCAN-D4": -275.7}, {"member": "WH2Cp2 + SiHCl → WH(SiH2Cl)Cp2 (Cp is cyclopentadienyl, C5H5)", "note": "Its own record has doubts.", "ωB97M-V": -241.9, "PW6B95-D3(BJ)": -252.0, "PBE0-D3(BJ)": -261.1, "r²SCAN-D4": -255.7}], "agreement": {"margin": 4.0, "all methods": {"on_each_member's_sign": {"agree": 5, "disagree": 0}, "on_each_pair's_order": {"agree": 9, "disagree": 0, "too_close_to_tell": 1}}, "PW6B95-D3(BJ) against ωB97M-V": {"on_each_member's_sign": {"agree": 5, "disagree": 0}, "on_each_pair's_order": {"agree": 10, "disagree": 0}, "mean_difference": -10.6, "mean_absolute_difference_as_percent_of_the_mean_size": 4.9, "mean_absolute_difference_in_changes_between_members_as_percent_of_their_mean_size": 11.3}, "PBE0-D3(BJ) against ωB97M-V": {"on_each_member's_sign": {"agree": 5, "disagree": 0}, "on_each_pair's_order": {"agree": 10, "disagree": 0}, "mean_difference": -19.5, "mean_absolute_difference_as_percent_of_the_mean_size": 9.0, "mean_absolute_difference_in_changes_between_members_as_percent_of_their_mean_size": 6.1}, "r²SCAN-D4 against ωB97M-V": {"on_each_member's_sign": {"agree": 5, "disagree": 0}, "on_each_pair's_order": {"agree": 9, "disagree": 0, "too_close_to_tell": 1}, "mean_difference": -15.5, "mean_absolute_difference_as_percent_of_the_mean_size": 7.2, "mean_absolute_difference_in_changes_between_members_as_percent_of_their_mean_size": 15.1}}}, {"quantity": "the enthalpy of the fastest path's highest saddle over the free reactants at 298 K, in kJ/mol", "methods_and_checks": ["Single points in def2-TZVPD in PySCF, on ωB97X-D3(BJ) structures (or in a few cases ωB97X-V's) that the learned potential OrbMol-v2 proposed, with harmonic thermal terms. Each is one reaction of free molecules in the gas, which was listed by rule, and the pair may react faster in another way. Against measurements on small molecules, ωB97M-V missed three of our five marks. Its reaction enthalpies are off by 7 kJ/mol on average (8%) in 27 cases with no transition metal, which passed, and by 20 (24%) in 14 with one, which missed. Its 16 rates of abstraction are off threefold on average, which passed. Its 12 other rates are off twentyfold, and their changes between like cases by 106%, which missed. The worst are its only two of transition metals: Ti(NMe2)4 with NH3 is ten million times too slow, for no known reason, and Fe(CO)4 with H2, which changes spin, 20,000 times too fast. Its 20 activation energies are off by 7 kJ/mol (42%), which missed. In that order CCSD(T), which lacks that Ti case, is off by 6%, 16%, elevenfold, eightfold and 21%. Four more cases have no calculated rate. Nearly all the rates are of silanes and germanes, and none is of Mo, W, Ru, Rh or Ir, nor of an exchange between centres, a silylation, an addition to an oxo or a transfer of O."], "members": [{"member": "WH2Cp2 + GeH2 → WH(GeH3)Cp2 (Cp is cyclopentadienyl, C5H5)", "note": "Its own record has doubts.", "ωB97M-V": -28.3, "PW6B95-D3(BJ)": -47.8, "PBE0-D3(BJ)": -57.3, "r²SCAN-D4": -64.0}, {"member": "WH2Cp2 + SiCl2 → WH(SiHCl2)Cp2 (Cp is cyclopentadienyl, C5H5)", "note": "Its own record has doubts.", "ωB97M-V": 41.3, "PW6B95-D3(BJ)": 17.2, "PBE0-D3(BJ)": 11.0, "r²SCAN-D4": 13.6}, {"member": "WH2Cp2 + SiF2 → WH(SiHF2)Cp2 (Cp is cyclopentadienyl, C5H5)", "note": "Its own record has doubts.", "ωB97M-V": 107.5, "PW6B95-D3(BJ)": 78.0, "PBE0-D3(BJ)": 70.5, "r²SCAN-D4": 62.9}, {"member": "WH2Cp2 + SiH2 → WH(SiH3)Cp2 (Cp is cyclopentadienyl, C5H5)", "note": "Its own record has doubts.", "ωB97M-V": -62.1, "PW6B95-D3(BJ)": -90.2, "PBE0-D3(BJ)": -98.0, "r²SCAN-D4": -103.3}, {"member": "WH2Cp2 + SiHCl → WH(SiH2Cl)Cp2 (Cp is cyclopentadienyl, C5H5)", "note": "Its own record has doubts.", "ωB97M-V": -19.7, "PW6B95-D3(BJ)": -44.5, "PBE0-D3(BJ)": -52.2, "r²SCAN-D4": -54.3}], "agreement": {"margin": 4.0, "all methods": {"on_each_member's_sign": {"agree": 5, "disagree": 0}, "on_each_pair's_order": {"agree": 9, "disagree": 0, "too_close_to_tell": 1}}, "PW6B95-D3(BJ) against ωB97M-V": {"on_each_member's_sign": {"agree": 5, "disagree": 0}, "on_each_pair's_order": {"agree": 9, "disagree": 0, "too_close_to_tell": 1}, "mean_difference": -25.2, "mean_absolute_difference_as_percent_of_the_mean_size": 48.7, "mean_absolute_difference_in_changes_between_members_as_percent_of_their_mean_size": 5.9}, "PBE0-D3(BJ) against ωB97M-V": {"on_each_member's_sign": {"agree": 5, "disagree": 0}, "on_each_pair's_order": {"agree": 10, "disagree": 0}, "mean_difference": -32.9, "mean_absolute_difference_as_percent_of_the_mean_size": 63.6, "mean_absolute_difference_in_changes_between_members_as_percent_of_their_mean_size": 5.3}, "r²SCAN-D4 against ωB97M-V": {"on_each_member's_sign": {"agree": 5, "disagree": 0}, "on_each_pair's_order": {"agree": 10, "disagree": 0}, "mean_difference": -36.8, "mean_absolute_difference_as_percent_of_the_mean_size": 71.0, "mean_absolute_difference_in_changes_between_members_as_percent_of_their_mean_size": 9.9}}}]}